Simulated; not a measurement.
{"reaction": "BCl3 + HN(CH3)2 → BCl2N(CH3)2 + HCl", "what": "Protolysis in the gas: the N(CH3)2 of HN(CH3)2 takes the place of Cl on B, and that leaves with its H.", "about": "One reaction of two uncharged molecules in the gas. The first is a precursor for atomic layer or chemical vapour deposition, a fragment of one or the product of its earlier exchanges, and the other a co-reactant, etchant, by-product or radical that it may meet. Such reactions run where doses overlap, and are only analogues of those on a surface. The reaction was listed by rule, so the same pair may react faster in another way, and its molecules may never have been made. Each is taken as a monomer, though some, such as BH3 and many of Al's, dimerise. Formulas show which atoms are joined, and no multiple bonds.", "method": {"program": "PySCF 2.15.1, in Gaussian basis sets with density fitting. Elements beyond Kr have scalar-relativistic core potentials, and lighter ones no relativity.", "search": "The learned potential OrbMol-v2 searched each molecule's shapes, conformers and spins. It sought the path from random guesses with the bonds half made, and by drawing the free molecules together, and followed each saddle down on both sides. Isomers of one complex are taken to interconvert freely.", "structures": "The lowest few forms of each molecule and the lowest path's saddles were relaxed in ωB97X-D3(BJ), in def2-TZVP with def2-SVP on C and H. So were that path's intermediates, and the reactants' complex and the deepest one where the potential binds them by over 34 kJ/mol, in one whole spin. That functional also gave the harmonic vibrations (by finite differences), the dipoles, the Mayer bond orders and the Hirshfeld charges, whose free atoms are spherical, spin-restricted Hartree–Fock ones.", "energies": "Single points on those structures in def2-TZVPD, with no counterpoise correction. ωB97M-V is the main method, and each molecule has the spin that is lowest in it. Open shells are unrestricted, and so is a singlet saddle, pair's complex or molecule with a partly filled d shell, where ωB97X-D3(BJ) finds that lower. Those states were tested for stability only in that functional, from which the others start. The d⁰ molecules of Cr, Ru and Os were tested too, unless a doubt says otherwise, but are taken as open shells only where all four functionals prefer that by 8 kJ/mol or more, since exact exchange favours it. Other singlet molecules are restricted and untested. r²SCAN has no exact exchange, and usually puts barriers too low. Spin–orbit coupling is left out, but for the levels of free O, OH and halogen atoms, which are from separate first-order PBE0 runs in our DFT code.", "CCSD(T)": "On restricted Hartree–Fock orbitals with a frozen core, in def2-TZVPP, plus MP2's change on going to def2-QZVPP. It isn't extrapolated to a complete basis. Transition metals' outer s and p shells, and the d shells of Ga to Br and In to I, are correlated in these valence bases with no counterpoise correction, which overbinds their saddles and complexes (by up to 26 kJ/mol, or 39%, in a few tests in MP2).", "thermal_terms": "Ideal gases at 1 bar, of rigid rotors with unscaled harmonic vibrations, each in one conformer. The entropy of modes under about 100 cm⁻¹ is damped by Grimme's formula. All the methods share these terms.", "rates": "Transition-state theory from the free reactants over each saddle, with Eckart's tunnelling. That is in series with their meeting, as hard spheres 5 Å across, and with the products' parting, by detailed balance with such a meeting (or for a single product, with its falling apart at kT/h). They're forward rates, in the limit of high pressure, with any complex in a steady state. An error of 10 kJ/mol changes one eightfold at 300 °C. The shared entropies' error can be tenfold too, and isn't in the spread."}, "known_errors": ["Against measurements on small molecules, ωB97M-V missed three of our five marks. Its reaction enthalpies are off by 7 kJ/mol on average (8%) in 27 cases with no transition metal, which passed, and by 20 (24%) in 14 with one, which missed. Its 16 rates of abstraction are off threefold on average, which passed. Its 12 other rates are off twentyfold, and their changes between like cases by 106%, which missed. The worst are its only two of transition metals: Ti(NMe2)4 with NH3 is ten million times too slow, for no known reason, and Fe(CO)4 with H2, which changes spin, 20,000 times too fast. Its 20 activation energies are off by 7 kJ/mol (42%), which missed. In that order CCSD(T), which lacks that Ti case, is off by 6%, 16%, elevenfold, eightfold and 21%. Four more cases have no calculated rate. Nearly all the rates are of silanes and germanes, and none is of Mo, W, Ru, Rh or Ir, nor of an exchange between centres, a silylation, an addition to an oxo or a transfer of O.", "In 47 random cases with a rate, most of them small, a separate search from other random starts gave one over ten times higher in 1 (2%), by 300,000 times, and over ten times lower in 2.", "DFT refines only the potential's lowest saddle for a stage, unless that fails. "], "molecules": {"BCl3": {"spin": "singlet", "reacting_bonds": ["B–Cl 1.74 Å, order 1.33"], "charges_e": ["B +0.16"], "dipole_D": 0.0, "symmetry_number": 6}, "HN(CH3)2": {"spin": "singlet", "reacting_bonds": ["H–N 1.01 Å, order 0.98"], "dipole_D": 1.07, "symmetry_number": 1}, "BCl2N(CH3)2": {"spin": "singlet", "reacting_bonds": ["B–N 1.39 Å, order 1.48"], "charges_e": ["B +0.16"], "dipole_D": 3.23, "symmetry_number": 2}, "HCl": {"spin": "singlet", "reacting_bonds": ["H–Cl 1.28 Å, order 0.99"], "dipole_D": 1.26, "symmetry_number": 1}}, "reaction_enthalpy_at_298_K_kJ_mol": {"ωB97M-V": -68.0, "PW6B95-D3(BJ)": -66.7, "PBE0-D3(BJ)": -65.6, "r²SCAN-D4": -63.6, "CCSD(T)": -71.3, "range": "7.7 kJ/mol, 11% of their mean size", "signs": "agree"}, "of_which_zero_point_kJ_mol": -7.7, "reaction_entropy_at_298_K_J_mol_K": -20.1, "ωB97M-V_reaction_free_energy_at_1_bar_kJ_mol": {"100 °C": -60.3, "200 °C": -58.3, "300 °C": -56.3, "400 °C": -54.5}, "paths": [{"whole_spin": "singlet", "tries": 192, "path": "The lowest found. A lower one may exist.", "stages": [{"saddle_between": "the reactants' complex and the products' complex, by descents in DFT", "imaginary_mode_cm-1": "534i", "enthalpy_over_the_free_reactants_at_298_K_kJ_mol": {"ωB97M-V": -9.3, "PW6B95-D3(BJ)": -2.4, "PBE0-D3(BJ)": -15.6, "r²SCAN-D4": -18.0, "CCSD(T)": -8.8, "range": "15.6 kJ/mol, 144% of their mean size", "signs": "agree"}, "of_which_zero_point_kJ_mol": -3.1, "entropy_at_298_K_J_mol_K": -164.3, "parting": ["B–Cl 2.74 Å, order 0.28", "H–N 1.17 Å, order 0.53"], "forming": ["B–N 1.51 Å, order 0.99", "H–Cl 1.67 Å, order 0.50"], "charge_on_the_first_reactants_atoms_e": -0.31, "structure_Å": "Cl 0.00 0.00 0.00; B -0.19 -1.72 -0.21; Cl 0.93 -2.59 -1.20; Cl -2.53 -1.90 -1.63; C -0.85 -3.91 0.92; H -0.74 -4.41 -0.05; H 0.07 -4.03 1.51; H -1.70 -4.35 1.46; N -1.14 -2.47 0.69; H -1.98 -2.39 -0.13; C -1.62 -1.78 1.90; H -0.80 -1.63 2.61; H -2.04 -0.80 1.61; H -2.41 -2.38 2.37"}], "lowest_complexes_found": [{"what": "the reactants' complex", "enthalpy_over_the_free_reactants_at_298_K_kJ_mol": {"ωB97M-V": -134.7, "PW6B95-D3(BJ)": -124.8, "PBE0-D3(BJ)": -134.3, "r²SCAN-D4": -127.9, "range": "9.9 kJ/mol, 8% of their mean size", "signs": "agree"}, "entropy_at_298_K_J_mol_K": -175.0, "parting": ["B–Cl 1.84 Å, order 1.15", "H–N 1.02 Å, order 0.93"], "forming": ["B–N 1.63 Å, order 0.81", "H–Cl 2.81 Å, order 0.00"], "charge_on_the_first_reactants_atoms_e": -0.4}]}], "rates": {"°C": [100, 200, 300, 400], "log10_rate_constant_cm3_per_molecule_and_s": {"ωB97M-V": [-13.8, -13.9, -14.0, -14.0], "PW6B95-D3(BJ)": [-14.7, -14.7, -14.6, -14.5], "PBE0-D3(BJ)": [-12.9, -13.2, -13.4, -13.5], "r²SCAN-D4": [-12.5, -12.9, -13.2, -13.3], "CCSD(T)": [-13.8, -13.9, -14.0, -14.0], "range": [2.2, 1.8, 1.4, 1.2]}, "ωB97M-V_log10_chance_per_collision": [-4.3, -4.5, -4.6, -4.7], "ωB97M-V_limited_at_300_°C_by": "a saddle", "ωB97M-V_tunnelling_factor_at_the_highest_saddle": [1.0, 1.0, 1.0, 1.0]}, "doubts": ["Some of these results are doubtful; see the notes after them."], "notes_on_the_results": {"doubts": ["Its highest saddle lies below the free reactants in electronic energy, where transition-state theory overstates the rate. No barrier was sought on the way into the complex before it."]}, "run_times": ["search over shapes, conformers and spins, with the learned potential OrbMol-v2, 4 runs (2 to 12 atoms): 10 to 26 s each on 4 vCPUs (AMD EPYC).", "ωB97X-D3(BJ) relaxations and vibrations, and single points in four functionals, in PySCF, 3 runs (2 to 10 atoms): 8 to 95 s each on 4 vCPUs (AMD EPYC).", "ωB97X-D3(BJ) relaxations and vibrations, and single points in four functionals, in PySCF (12 atoms): 268 s on 8 vCPUs (AMD EPYC).", "search for a reaction's path, with the learned potential OrbMol-v2, 2 runs (14 atoms): 285 to 457 s each on 16 vCPUs (AMD EPYC, Intel Xeon).", "ωB97X-D3(BJ) saddle search and vibrations, and single points in four functionals, in PySCF (14 atoms): 1,780 s on 8 vCPUs (Intel Xeon).", "ωB97X-D3(BJ) relaxation of a complex, its vibrations, and single points in four functionals, in PySCF (14 atoms): 674 s on 8 vCPUs (Intel Xeon).", "CCSD(T) in a triple-zeta basis, and MP2 in that and a quadruple-zeta one, in PySCF, 2 runs (12 to 14 atoms): 616 to 1,195 s each on 16 vCPUs (AMD EPYC).", "CCSD(T) in a triple-zeta basis, and MP2 in that and a quadruple-zeta one, in PySCF, 3 runs (2 to 10 atoms): 4 to 91 s each on 4 vCPUs (AMD EPYC)."]}